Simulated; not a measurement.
{"formula": "CoSb2O3At2", "space_group": "P-1", "property": "altermagnetism and spin splitting", "method": {"name": "r²SCAN+rVV10", "program": "dft", "known_error": "Its classing of a given order agreed with a second analysis for all 137 antiferromagnets in our tests, so it is as sure as the calculated order and structure."}, "notes": ["The values leave out spin–orbit coupling.", "The remaining notes are on the crystal's structure and ground state.", "Nearly all the compounds of At from which the hull is built are copies of like elements' compounds, so a missing competing phase is likelier than usual.", "Spin–orbit coupling, left out unless a result names it, is strong in At. In our r²SCAN tests it raised four astatides' formation energies by 0.2 eV per At atom, lowered KAtF₄'s by as much, and narrowed the astatides' gaps by up to 0.9 eV.", "Without a U, the gap in r²SCAN+rVV10 of a compound with moments on an open d shell can be several times too narrow.", "With spin–orbit coupling a gap in r²SCAN+rVV10 is usually too narrow, so it needn't be nearer the real one than the gap without.", "r²SCAN+rVV10 can choose the wrong magnetic order, or give one to a crystal that really has none."], "caution": "The crystal's structure or ground state is in some doubt; see the notes after the results.", "values": {"is_altermagnet": false, "largest_spin_moment_within_a_sphere_μB": 2.41}, "structure": {"cell": {"a": 5.123, "b": 8.522, "c": 9.023, "alpha": 79.4, "beta": 84.38, "gamma": 89.46}, "sites": [["Co", "2i", 0.0542, 0.2536, 0.4945], ["Sb", "2i", 0.4039, 0.9266, 0.6752], ["Sb", "2i", 0.4083, 0.5057, 0.6761], ["O", "2i", 0.2751, 0.7308, 0.6011], ["O", "2i", 0.2805, 0.4401, 0.4819], ["O", "2i", 0.2821, 0.0702, 0.4812], ["At", "2i", 0.1615, 0.81, 0.2088], ["At", "2i", 0.238, 0.3237, 0.1234]], "relaxed_in": "r²SCAN+rVV10", "starting_structure": "a guess, made by putting other elements into another crystal's structure, with its cell estimated from like compounds, by learned potentials and a fit to DFT's volumes"}, "ground_state": {"method": "r²SCAN+rVV10", "program": "dft", "energy_above_hull_meV_per_atom": 22, "magnetic_order": "antiferromagnetic"}, "notes_on_the_results": {"notes": ["In the calculated order, spins are parallel out to 4.34 Å, and opposed in all of the Co–Co pairs at 5.12 Å and in all at 6.25 Å. The real crystal's pattern can be another.", "It isn't an altermagnet, since a translation takes one spin's atoms to the other's, which makes the two spins' bands the same at every k-point. None of the orders that were searched is one.", "The remaining notes are on the crystal's structure and ground state.", "The ground state's band edges weren't searched for again with spin–orbit coupling, so its gap with that may be too wide."]}}